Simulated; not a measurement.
{"formula": "Rh2AuSi4", "space_group": "R-3m", "property": "Bader charges", "method": {"name": "r²SCAN, with Bader's analysis of the density", "program": "our DFT code", "known_error": "In our tests on over 100 crystals, our DFT code's and VASP's mean charges of an element differed by 0.01 e in the median, and by about 0.3 e at most, in perchlorates, where our DFT code's match a calculation with all the electrons."}, "notes": ["Sites are numbered by element in the order of the structure's list, and are given only where an element's atoms differ by 0.05 e or more.", "A Bader charge is not an oxidation state: in a salt it's usually smaller, and in an alloy it also counts how the atoms share the space.", "Our own script averages the atoms' charges, and gives any maximum of the density on a bond between two like atoms of a non-metal or metalloid to those atoms.", "Electrons between the atoms, as in an electride, count as an atom's unless the density has a maximum there.", "The values leave out spin–orbit coupling."], "structure": {"cell": {"a": 3.811, "c": 26.169}, "sites": [["Rh", "6c", 0, 0, 0.1018], ["Au", "3a", 0, 0, 0], ["Si", "6c", 0, 0, 0.1939], ["Si", "6c", 0, 0, 0.3927]], "relaxed_in": "r²SCAN", "starting_structure": "a guess, made by putting other elements into a known structure and scaling its cell"}, "values": {"mean_charges_e": {"Rh": -1.25, "Au": -0.58, "Si": 0.77}, "charges_of_unlike_sites_e": {"Si1": 0.84, "Si2": 0.7}, "mean_basin_volumes_Å3": {"Rh": 18.4, "Au": 21.6, "Si": 12.8}}, "ground_state": {"method": "r²SCAN", "program": "our DFT code", "energy_above_hull_meV_per_atom": 112, "magnetic_order": "none"}, "run_times": {"this_property": ["Our DFT code, r²SCAN single point with Bader charges (7 atoms, 968 k-points): 20 s on 4 vCPUs (AMD EPYC)."]}}